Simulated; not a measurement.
{"series": "Thermal ALD from MoOCl4 and H2", "what_changes": "the film or its face", "about": "These values are gathered from the members' own records, and the series may have further members that aren't given here. A pair of members is compared in the methods that have both. The methods disagree on it if two put it in opposite orders, each by more than any stated margin, and it's otherwise too close to tell if one is within that margin. Signs are counted likewise. A percentage is null where the mean size is within the margin. Agreement between methods doesn't show that they're right.", "quantities": [{"quantity": "the width of the film's window of self-limited growth up to 400 °C, in K (25 for each temperature in it)", "methods_and_checks": ["Our own mean-field simulations of thermal ALD on one face of the film, every 25 °C from 50 to 650 °C, with rate constants from plane-wave DFT: rev-vdW-DF2's structures and vibrations, and each functional's single points. Doses are 10 Pa of the precursor for 2 s and 100 Pa of each co-reactant for 10 s. optB88-vdW is close kin to rev-vdW-DF2, and RPBE has no dispersion, which can give a molecule a false barrier to landing. The model has only the film's own surface and buries free carbon only where a quantity says so, so it can miss the decomposition that ends a real window. It assumes that by-products never return, so that an uphill cycle can run, that a dose of Si or B limits itself, and that just one layer of a compound film can react in a cycle, and mixes freely. It also assumes that H and a co-reactant's own species don't crowd the precursor's, though in DFT's layers they do. Many windows rest on that, so a note gives rev-vdW-DF2's value with shared crowding where it differs. Each cycle has its own list of steps, whose choice can change a carbon-bearing precursor's growth hundreds of times, and decide whether there is any. A full layer can jam, since a step's products need their whole size in it, which can give a false lack of growth. Growth can be very sensitive to those sizes: making one residue 7% smaller cut one cycle's a hundredfold, and giving fragments that differ only in H their own sizes, in place of one, moved some onsets by over 200 K, in several functionals alike. Growth counts as the film's where it's near its composition, the precursor doesn't go on depositing with its residues, and no one foreign solid stays favoured, with over one atom a nm² of its foreign elements on the face, through all the doses (in unlimited growth, the precursor's) of the last cycle, or of most of the last ones where they swing. One usually is after some dose, so a real film may be impure. Growth doesn't count as self-limited where a longer dose of the precursor, or of a co-reactant with Al or Zn, was found to raise the deposit steeply, to several layers. All four functionals put every checked deposition from a halide, a carbonyl or RuO4 too far uphill, by about half of its enthalpy's mean size, so a lack of growth, or etching, may be false even where they agree. This model missed our pass mark against published processes (70% of each outcome right, and temperatures within 50 K, better than guessing their median and 75% in order). So did an earlier version, whose cases guided its changes. It ran at its own doses, on flat faces, and is fitted to no case, but wasn't built blind to any. Growth counted, self-limited or not, at any temperature that the paper tried, unless one foreign solid stayed favoured. The figures are rev-vdW-DF2's. Its new cases are too few for a pass. Of 6 processes that grew the metal, it grew it in 3, but all of those are just old cases with one more dose. In 6 that grew an oxide or a nitride, it grew no metal, but nothing else either. For 7 precursors, its temperatures of decomposition were a mean 219 K from the published ones (42% of the absolute temperature; +162 K with its sign), or 120 K (23%; +40 K) if their carbon can become graphite, against 85 K for guessing their median. Many of the published ones are only upper bounds, and one is disputed. On the old cases, which are no test of the changes, it grew the metal in 19 of the 24 that did (RPBE in 4, and rev-vdW-DF2 in 2 if every adsorbate crowds every other), and wrongly in 3 of the 11 that didn't. It was off by 78 K (16%; +58 K) in 18 lowest reported temperatures of growth, against 47 K for guessing, and by 267 K (50%; +255 K) in 8 of decomposition, or 126 K (24%; +37 K) with graphite, against 86 K. Temperatures outside 50 to 650 °C count as those ends, and without graphite 9 of the 15 precursors didn't decompose below 650 °C. Most of the processes that grew the metal burn the ligands of Ru, Rh or Ir, and none confirms the model's growth from a chloride, or of a silicide or an aluminide. The model also missed our pass mark on published processes for Co, Cu, Ni, Pt, W and four nitrides, with no silicide or aluminide among them. They were listed beforehand, but the model was then changed after runs on closely related cycles, and a few weren't calculated. In rev-vdW-DF2 it grew the metal in 13 of 15 that did (7 if every adsorbate crowds every other, and 4 in RPBE), though two of those were only a Cu precursor's own decomposition. The count stayed at 13 until more of nitrogen's steps were added, which made it 14, but that came after these results had been seen, so the gain is no test. It grew the metal in just 2 of 12 more that had been set aside as poorer tests. It grew a conducting nitride in 2 of 10 that did, and only from 450 °C. Of 28 that gave an oxide, another nitride or nothing, it wrongly grew the conductor in 11 (4 with that crowding), and nothing in 14. With O₂ or O₃ as the only co-reactant, all 12 processes of Co, Cu, Ni and W really gave oxides, but it gave the metal in 7. It was off by a mean 122 K (23% of the absolute temperature; +89 K with its sign) in 11 lowest reported temperatures of growth, most of all on the nitrides, against 79 K for guessing their median. In 11 temperatures of decomposition, many only bounds and none on Cu or Ni, it was off by 264 K (51%; +264 K), or 135 K (26%; +84 K) with graphite, against 66 K. Those figures count as 650 °C the 2 that didn't grow below that, and the 7 that didn't decompose (1 with graphite)."], "members": [{"member": "Mo(110)", "note": "Near or below the simulated amounts of O*, DFT's layers rebuild the face or react, so their saturation is unsure, and a real face may go on reacting.", "rev-vdW-DF2": 0.0, "r²SCAN+rVV10": 0.0, "optB88-vdW": 0.0, "RPBE": 0.0}, {"member": "Mo(111)", "note": "With shared crowding, 0 K. At 150 °C rev-vdW-DF2 favours solid MoCl2 after MoOCl4, by 0.16 eV an atom. The model keeps such atoms on top, for another dose to remove, so a real film may be less pure, or that solid. In rev-vdW-DF2 at 50 to 125 °C the cycles leave over 1.5 units of adsorbed oxide on each nm². Its crowding is from DFT's layers, which from 5 or 6 units a nm² are two storeys of linked oxide, so a real face may go on oxidising. Those curves are unsure among O*, and any oxyhalides keep their footprints. ", "rev-vdW-DF2": 25.0, "r²SCAN+rVV10": 0.0, "optB88-vdW": 0.0, "RPBE": 0.0}, {"member": "Mo(321)", "note": "In the model all sites are alike, and each fragment and top has the best place that was found, so on this face every site can act as the step's edge, and the terraces have no paths of their own. Up to 400 °C the film is etched as MoOCl3 in only some functionals (225 to 400 °C in RPBE), so that may be their error. Up to 400 °C the film is etched as MoO2Cl2 in only some functionals (200 °C in RPBE), so that may be their error. Near or below the simulated amounts of O*, DFT's layers rebuild the face or react, so their saturation is unsure, and a real face may go on reacting.", "rev-vdW-DF2": 0.0, "r²SCAN+rVV10": 0.0, "optB88-vdW": 0.0, "RPBE": 0.0}], "agreement": {"margin": 25.0, "all methods but RPBE": {"on_each_member's_sign": {"agree": 0, "disagree": 0, "too_close_to_tell": 3}, "on_each_pair's_order": {"agree": 0, "disagree": 0, "too_close_to_tell": 3}}, "all methods": {"on_each_member's_sign": {"agree": 0, "disagree": 0, "too_close_to_tell": 3}, "on_each_pair's_order": {"agree": 0, "disagree": 0, "too_close_to_tell": 3}}, "r²SCAN+rVV10 against rev-vdW-DF2": {"on_each_member's_sign": {"agree": 0, "disagree": 0, "too_close_to_tell": 3}, "on_each_pair's_order": {"agree": 0, "disagree": 0, "too_close_to_tell": 3}, "mean_difference": -8.33, "mean_absolute_difference_as_percent_of_the_mean_size": null, "mean_absolute_difference_in_changes_between_members_as_percent_of_their_mean_size": null}, "optB88-vdW against rev-vdW-DF2": {"on_each_member's_sign": {"agree": 0, "disagree": 0, "too_close_to_tell": 3}, "on_each_pair's_order": {"agree": 0, "disagree": 0, "too_close_to_tell": 3}, "mean_difference": -8.33, "mean_absolute_difference_as_percent_of_the_mean_size": null, "mean_absolute_difference_in_changes_between_members_as_percent_of_their_mean_size": null}, "RPBE against rev-vdW-DF2": {"on_each_member's_sign": {"agree": 0, "disagree": 0, "too_close_to_tell": 3}, "on_each_pair's_order": {"agree": 0, "disagree": 0, "too_close_to_tell": 3}, "mean_difference": -8.33, "mean_absolute_difference_as_percent_of_the_mean_size": null, "mean_absolute_difference_in_changes_between_members_as_percent_of_their_mean_size": null}}}]}